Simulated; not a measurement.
{"series": "Pairs of B on a site of Si with a defect on a site of C in 4H-SiC, at the charge -1", "what_changes": "the partner", "about": "These values are gathered from the members' own records, and the series may have further members that aren't given here. A pair of members is compared in the methods that have both. The methods disagree on it if two put it in opposite orders, each by more than any stated margin, and it's otherwise too close to tell if one is within that margin. Signs are counted likewise. A percentage is null where the mean size is within the margin. Agreement between methods doesn't show that they're right.", "quantities": [{"quantity": "the relaxation volume with the Fermi level tied to the valence band's edge, in Å³", "methods_and_checks": ["Plane-wave PAW DFT, from supercells' stresses, with each method on its own lattice. Against measurements, and as a share of their mean size, HSE06 missed the volumes of 12 dopants in Si, Ge, GaAs and diamond by 20% on average, the pressure shifts of 16 levels in Si, Ge, GaAs and InP by 19%, and the traceless dipoles of 6 defects in Si and diamond by 26%, with every clear sign right. Most of those levels' shifts are largely the band's own. No other host was checked, and so no oxide or nitride."], "members": [{"member": "B on a site of C", "HSE06": -1.2, "DD-r²SCAN": -0.9, "r²SCAN": -1.1}, {"member": "a vacancy of C", "HSE06": -6.7, "DD-r²SCAN": -6.3, "r²SCAN": -6.4}], "agreement": {"margin": 0.7, "all methods": {"on_each_member's_sign": {"agree": 2, "disagree": 0}, "on_each_pair's_order": {"agree": 1, "disagree": 0}}, "DD-r²SCAN against HSE06": {"on_each_member's_sign": {"agree": 2, "disagree": 0}, "on_each_pair's_order": {"agree": 1, "disagree": 0}, "mean_difference": 0.35, "mean_absolute_difference_as_percent_of_the_mean_size": 8.9, "mean_absolute_difference_in_changes_between_members_as_percent_of_their_mean_size": 1.8}, "r²SCAN against HSE06": {"on_each_member's_sign": {"agree": 2, "disagree": 0}, "on_each_pair's_order": {"agree": 1, "disagree": 0}, "mean_difference": 0.2, "mean_absolute_difference_as_percent_of_the_mean_size": 5.1, "mean_absolute_difference_in_changes_between_members_as_percent_of_their_mean_size": 3.6}}}]}